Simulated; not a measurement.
{"material": "amorphous Ge₁₉Sb₅Te₆₆.₉Se₉.₁", "family": "chalcogenide glasses", "design": {"Ge": 19, "As": 0, "Sb": 5, "Si": 0, "Ga": 0, "chalcogens": {"Te": 88, "Se": 12}}, "nominal_atomic_percent": {"Ge": 19, "Sb": 5, "Te": 66.88, "Se": 9.12}, "method": "One small cell of this glass, which a learned potential quenched from the melt. r²SCAN-D3 in the DFT code relaxed the atoms without spin, in a cell whose volume the potential had set, and HSE06 was run on the result. A gap lies between a cell's highest filled and lowest empty levels at Γ. The gap without tail states leaves about four orbitals per hundred atoms out of each band. The formation energy is from the elements' crystals, with no correction. The quench is many orders of magnitude faster than any real melt's, and the glass has no hydrogen or pores, so a deposited film may be denser or lighter. This composition may crystallise or unmix when it is really melted. In tests r²SCAN-D3 lowered the potential's resting cells by 20 to 75 meV/atom, so the potential's structures are approximate.", "check_against_measurements": "None of these values has been checked against measurements.", "atoms_in_the_cell": {"Ge": 15, "Sb": 4, "Se": 7, "Te": 53}, "shows_crystalline_order": false, "formation_energy_ev_per_atom": 0.034, "r2scan_gap_ev": 0.598, "r2scan_gap_without_tail_states_ev": 0.977, "hse06_gap_ev": 0.843, "hse06_gap_without_tail_states_ev": 1.328, "relaxation": {"converged": true, "steps": 13, "energy_change_ev": -2.352, "largest_force_left_ev_per_angstrom": 0.058}, "structure_from_the_learned_potential": {"cubic_cell_side_angstrom": 14.042, "positions_angstrom": {"Ge": [[3.795, 1.86, 13.527], [13.77, 6.319, 5.699], [1.396, 5.862, 9.622], [8.812, 9.718, 3.248], [0.189, 0.311, 12.905], [10.681, 12.669, 12.07], [9.408, 3.401, 5.325], [12.796, 4.001, 11.816], [6.563, 1.654, 1.651], [9.907, 2.184, 13.675], [10.582, 6.297, 3.287], [0.608, 10.919, 13.918], [11.055, 4.618, 8.371], [0.255, 12.82, 6.829], [0.119, 11.301, 10.246]], "Sb": [[11.279, 10.5, 5.979], [9.182, 9.143, 11.203], [1.629, 2.864, 2.524], [6.451, 2.614, 8.152]], "Se": [[0.931, 10.845, 8.028], [5.954, 0.879, 13.512], [6.289, 4.043, 1.69], [9.332, 4.273, 3.1], [2.257, 0.792, 0.991], [11.605, 3.539, 6.182], [10.631, 11.208, 3.571]], "Te": [[13.541, 8.608, 2.673], [13.092, 5.822, 2.636], [2.135, 11.63, 11.91], [2.26, 10.693, 1.924], [5.539, 10.527, 8.631], [2.816, 7.995, 10.121], [4.826, 0.038, 10.155], [4.327, 11.809, 0.48], [3.149, 7.784, 13.791], [5.139, 0.413, 3.49], [1.177, 4.911, 12.085], [8.637, 0.832, 8.012], [12.825, 12.669, 0.474], [5.345, 7.132, 3.274], [2.427, 5.625, 5.653], [7.398, 3.562, 10.641], [10.588, 7.2, 5.762], [12.676, 2.802, 9.529], [13.154, 6.568, 8.409], [0.307, 8.981, 5.299], [6.079, 9.392, 11.377], [11.746, 13.143, 6.941], [4.245, 4.328, 0.147], [13.766, 1.392, 4.031], [13.387, 8.686, 13.43], [7.906, 8.328, 5.362], [7.553, 4.736, 6.613], [5.004, 9.71, 4.373], [3.744, 2.615, 4.423], [1.382, 0.809, 7.982], [0.94, 12.995, 4.299], [6.639, 11.111, 2.574], [3.914, 13.877, 7.528], [5.865, 8.1, 0.036], [2.798, 4.271, 8.054], [8.72, 0.882, 5.224], [9.085, 4.714, 13.574], [12.919, 13.599, 10.446], [9.322, 0.898, 11.516], [2.726, 6.76, 2.426], [2.994, 1.97, 11.049], [9.53, 11.533, 9.82], [8.585, 7.322, 9.039], [12.574, 2.429, 13.938], [9.458, 7.89, 1.527], [6.722, 12.008, 12.313], [9.085, 0.92, 1.784], [12.569, 9.278, 10.846], [4.115, 8.401, 7.675], [8.54, 10.713, 6.858], [8.913, 11.183, 13.808], [6.453, 6.166, 10.395], [10.998, 5.915, 11.991]]}}, "structure_relaxed_by_dft": {"cubic_cell_side_angstrom": 14.042, "positions_angstrom": {"Ge": [[3.903, 2.246, 13.57], [13.585, 6.388, 5.821], [1.307, 5.87, 9.758], [8.899, 9.731, 3.175], [0.15, 0.078, 12.671], [10.82, 12.45, 12.182], [9.673, 3.385, 5.361], [12.728, 3.814, 11.787], [6.687, 1.509, 1.665], [9.867, 2.093, 13.658], [10.624, 6.247, 3.15], [0.745, 10.763, 13.782], [11.082, 4.715, 8.409], [0.296, 12.903, 6.913], [13.923, 11.344, 10.23]], "Sb": [[11.455, 10.546, 6.166], [8.764, 8.758, 11.067], [1.727, 2.933, 2.842], [6.648, 2.597, 8.248]], "Se": [[0.681, 10.807, 8.053], [5.964, 1.004, 13.461], [6.704, 3.888, 1.723], [9.821, 4.013, 3.06], [2.256, 1.183, 0.961], [11.845, 3.567, 6.293], [10.612, 11.254, 3.789]], "Te": [[13.256, 8.796, 2.646], [13.135, 6.058, 2.412], [1.99, 11.81, 11.724], [2.6, 10.665, 1.62], [5.314, 10.511, 8.704], [2.443, 8.197, 10.223], [4.715, 0.068, 10.211], [4.208, 12.508, 0.45], [3.201, 7.524, 13.659], [5.136, 0.438, 3.499], [1.099, 4.789, 12.187], [8.901, 0.929, 8.11], [12.847, 12.423, 0.39], [5.04, 7.283, 3.495], [2.173, 5.603, 5.909], [7.394, 3.604, 10.763], [10.55, 7.284, 5.551], [12.606, 2.789, 9.447], [13.137, 6.721, 8.585], [0.474, 8.926, 5.109], [5.896, 9.132, 11.307], [11.829, 13.363, 6.507], [4.723, 4.634, 0.147], [13.934, 1.034, 3.859], [13.903, 8.398, 13.055], [7.93, 8.36, 5.175], [7.66, 4.623, 6.459], [5.175, 9.969, 4.369], [4.017, 2.729, 4.474], [1.323, 1.021, 7.953], [1.306, 12.806, 4.447], [6.826, 11.104, 2.344], [3.855, 0.108, 7.545], [5.841, 7.981, 0.15], [2.745, 4.288, 8.301], [8.88, 0.905, 5.261], [9.06, 4.618, 13.772], [12.635, 13.586, 10.352], [9.183, 0.774, 11.563], [2.55, 7.1, 2.532], [2.932, 2.124, 11.115], [9.403, 11.288, 9.911], [8.265, 7.396, 8.676], [12.506, 2.242, 13.88], [9.521, 7.888, 1.416], [6.395, 11.776, 12.362], [9.188, 0.751, 1.814], [12.164, 9.615, 11.271], [3.929, 8.313, 7.838], [8.774, 10.475, 7.27], [8.599, 11.138, 13.835], [6.236, 6.001, 10.02], [10.984, 5.718, 11.996]]}}, "run_times": ["a learned potential's quench at 0.5 K/ps in LAMMPS, 4 melts to a run, 4 runs (399 to 401 atoms): 7,487 to 7,600 s each on 4 vCPUs (AMD EPYC).", "a learned potential's quench of 6 small cells in LAMMPS (79 atoms): 313 s on 4 vCPUs (AMD EPYC).", "r²SCAN-D3 relaxation, 6 runs (79 to 80 atoms): 140 to 1,309 s each on 16 vCPUs (AMD EPYC, Intel Xeon).", "r²SCAN-D3 single point, 6 runs (79 to 80 atoms): 14 to 25 s each on 16 vCPUs (AMD EPYC, Intel Xeon).", "HSE06 single point, 6 runs (79 to 80 atoms): 35 to 90 s each on 16 vCPUs (AMD EPYC, Intel Xeon)."]}